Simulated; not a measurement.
{"formula": "Sc3Ir7P4", "space_group": "C2/m", "property": "plasma frequency and Fermi velocity", "method": {"name": "r²SCAN", "program": "The DFT code and BoltzTraP2 26.3.1", "known_error": "In our tests on 28 metals, its plasma frequencies missed the measured ones by 13% in the median and were mostly too high, most of all in the magnets Fe and FeSn, at 1.7 and 2.6 times the measured."}, "notes": ["BoltzTraP2 interpolated the bands from 295 irreducible k-points. The sums over the Fermi surface are at 300 K, without spin–orbit coupling. The plasma frequency is Drude's, unscreened. All electrons are taken to have one mean free path λ, which isn't calculated. Correlations that make electrons heavier are left out."], "structure": {"cell": {"a": 14.479, "b": 3.869, "c": 8.917, "beta": 123.62}, "sites": [["Sc", "2a", 0, 0, 0], ["Sc", "4i", 0.3286, 0, 0.333], ["Ir", "2c", 0, 0, 0.5], ["Ir", "4i", 0.1659, 0, 0.4216], ["Ir", "4i", 0.2993, 0, 0.9454], ["Ir", "4i", 0.4936, 0, 0.7243], ["P", "4i", 0.1111, 0, 0.8293], ["P", "4i", 0.3317, 0, 0.7267]], "relaxed_in": "r²SCAN", "starting_structure": "a guess, made by putting other elements into another crystal's structure, and relaxing or resizing it with learned potentials"}, "values": {"plasma_frequency_eV": 2.69, "rms_fermi_velocity_1e5_m_per_s": 3.56, "resistivity_times_mean_free_path_1e-16_ohm_m2": 26.2, "lowest_plasma_frequency_eV": 1.96, "highest_plasma_frequency_eV": 3.22, "resistivity_times_mean_free_path_along_best_axis_1e-16_ohm_m2": 19.2, "resistivity_times_mean_free_path_along_worst_axis_1e-16_ohm_m2": 47.5}, "ground_state": {"method": "r²SCAN", "program": "dft", "energy_above_hull_meV_per_atom": 0, "magnetic_order": "none"}, "notes_on_the_results": {"notes": ["The plasma frequency is 3.22 eV at 12° from c, 2.74 along b and 1.96 at 12° from the normal to the bc plane, with a root mean square of 2.69. On their own k-mesh, these sums have 0.33 states per eV and atom at the Fermi level.", "The resistivity times λ is 19.2 × 10⁻¹⁶ Ω m² at 15° from c, 24.1 along b and 47.5 at 15° from the normal to the bc plane, with a harmonic mean of 26.2."]}, "run_times": {"this_property": ["r²SCAN single point with band energies, 3 runs (14 atoms, 240 k-points): from 16 s (bands at 111 k-points) to 30 s (bands at 320 k-points) on 16 vCPUs (AMD EPYC), summing to 71 s.", "BoltzTraP2, band interpolation and Boltzmann transport, 2 runs (14 atoms, 6 bands): 3 s (111 irreducible k-points) and 3 s (295 irreducible k-points) on 4 vCPUs (AMD EPYC).", "Together these used 19 vCPU-minutes."]}}